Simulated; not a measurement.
{"formula": "Sc3Au11", "space_group": "Immm", "property": "orbital make-up of the electronic states", "method": {"name": "r²SCAN, with Löwdin's projections of the states", "program": "our DFT code", "known_error": "In our tests on 61 crystals, our DFT code and VASP agreed within 0.05 eV on a centre and 1 point on a share nine times in ten, but another choice of orbitals often changes a share by 10 to 60% of itself, and typically moves a centre by 0.1 eV, or by 0.3 for an early metal's d and 0.7 for a metal's p."}, "notes": ["Our DFT code projects the states on free atoms' orbitals, made orthogonal by Löwdin's method, and our own script averages over energy, so counts and shares are approximate.", "A shell's centre is the mean energy of the middle 80% of its filled states, over all its element's atoms, and its marks are the means around their 10% and 90% points. Its count includes its share of the bonds, so a formally empty shell has one too.", "Energies are from the Fermi level, and states are counted down to −12 eV, or −17 for Sc 3d. A shell may have gaps between its marks, so its centre is a mean and needn't be a level. Weight in a distant band can pull a mark far out, and the centre too.", "Densities of states are of both spins, and are converged to about 5%, except beside narrow peaks and in dips. Those at the Fermi level are averaged over about 0.1 eV, so beside a steep edge they take in its tail.", "The d shell of Sc is wide enough to take in part of the neighbours' states, so its weight in the filled states and at the Fermi level can be too high.", "These states are calculated without spin–orbit coupling, which would split Au 5d."], "caution": "Some of these results are doubtful; see the notes after them.", "structure": {"cell": {"a": 3.54, "b": 11.767, "c": 12.763}, "sites": [["Sc", "2a", 0, 0, 0], ["Sc", "4i", 0, 0, 0.2936], ["Au", "2d", 0.5, 0, 0.5], ["Au", "4h", 0, 0.1841, 0.5], ["Au", "8l", 0, 0.313, 0.1699], ["Au", "8l", 0, 0.3808, 0.3735]], "relaxed_in": "r²SCAN", "starting_structure": "a guess, made by putting other elements into a known structure and scaling its cell"}, "values": {"filled_shells": {"Sc 3d": {"electrons_per_atom": 1.8, "centre_eV": -2.79, "lower_mark_eV": -6.1, "upper_mark_eV": -0.2}, "Au 5d": {"electrons_per_atom": 9.7, "centre_eV": -4.65, "lower_mark_eV": -6.3, "upper_mark_eV": -2.8}}, "states_at_the_fermi_level_per_eV_per_atom": 0.47, "mean_states_per_eV_per_atom_in_ranges_from_the_fermi_level": {"−1.5 to 0 eV": 0.36, "−0.3 to 0 eV": 0.42, "0 to 0.3 eV": 0.47, "0 to 1.5 eV": 0.61}, "shares_at_the_fermi_level_percent": {"Sc 3d": 44, "Au 5d": 15, "the rest": 41}, "states_at_the_fermi_level_per_eV_per_atom_of_its_element": {"Sc 3d": 0.96, "Au 5d": 0.091}}, "ground_state": {"method": "r²SCAN", "program": "our DFT code", "energy_above_hull_meV_per_atom": 177, "magnetic_order": "none"}, "notes_on_the_results": {"notes": ["Within 1.5 eV of the Fermi level the density of states, per eV and atom and averaged over about 0.1 eV, is highest (0.83) at +1.35 eV. Within 1.5 eV of the Fermi level it is lowest (0.28) at −1.15 eV.", "The rest of the states lies in shells that aren't named, such as most elements' outer s, or in no orbital, as between the atoms. At the Fermi level it is so large that the named shells are a poor description. Most metals' empty p shells aren't projected on, so their neighbours' counts and shares take in part of that weight.", "The remaining notes are on the crystal's structure and ground state.", "The crystal's relaxation moved far from the starting structure."]}, "run_times": {"this_property": ["Our DFT code, r²SCAN single point with density of states (14 atoms, 11×11×11 k-mesh, 19×19×19 k-mesh for the density of states): 3.4 min on 16 vCPUs (AMD EPYC)."]}}